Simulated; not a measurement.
{"material": "Cmcm NbB(010) on R-3m KDyS₂(10-14)", "family": "metals on semiconductors and insulators", "design": {"substrate": "KDyS2", "film": "NbB", "fit": 1}, "method": "One abrupt interface between two stoichiometric slabs in vacuum, at 0 K, with the film strained to the substrate. Indices are on the axes of each space group's standard setting. Each crystal was relaxed beforehand in r²SCAN+rVV10 in VASP. The learned potential PET-MAD ranked its faces and endings, and with D3 chose the arrangement, and but for magnetic metals and some other magnets set the film's thinning and inner displacements and each slab's far face, which DFT holds as they are. r²SCAN+rVV10 in our DFT code (PAW, 480 eV, dipole correction) relaxed up to 6 Å on each side of the interface, and the same atoms of each slab alone, for up to three pairs of endings. The values are those of the pair with the highest work of separation less the cost of its two cuts, which is the potential's less what the bare slabs gain in DFT. Band edges are those of the unstrained bulk crystals in HSE06, plus any spin–orbit shift from r²SCAN in VASP, lined up by the atoms' potentials in each slab's middle, and followed to the interface along any field there.", "check_against_measurements": {"summary": "The barriers were compared with published measurements on 249 pairs, whatever face was measured and with a pair's two barriers related by its measured gap, and were 0.45 eV off for electrons and 0.53 for holes (root mean square), with the largest misses on wide gaps. Their differences between two substrates under one metal beat predicting none, though for electrons only narrowly without the gaps of over 5 eV, but those between two metals on one substrate didn't: they were 0.44 eV off against 0.38, though 70% of those measured at 0.2 eV or more had the right sign. The works were compared with those of 62 pairs, mostly from liquid drops on ceramics or glass and then raised by 28% (the median by which the solid metals' calculated surface energies exceed their liquids' measured surface tensions), and were 0.76 J/m² too high on average, most of all on nitrides, SiC and diamond, and their differences were worse than predicting none (1.04 against 0.54 J/m²). The dipole is unchecked. Where two metals' barriers were calculated to differ by 0.65 eV or more, the measured difference was typically a third of that, so a ranking of metals is the calculation's, and may not hold in real contacts. The 25 electron barriers that were calculated at 0.6 eV or less, with 1.5 eV or more for holes, were 0.5 eV too low on average. About a fifth of the library was added after this comparison: most of its magnets, ordered alloys and semimetals, every crystal of over 24 atoms, and those with Pr, Nd or a noble gas. Eleven electron barriers with those metals, seven of them Cr's, were then 0.77 eV off, or 0.43 without Cr on BN, which was 2.2 eV too low. Three more were stopped unfinished.", "properties": {"electron barrier": {"bar": "missed, with an error in a change of substrate of 0.63 eV, against a bar of 0.40 and 1.31 for predicting no change", "least_change_taken_as_resolved": "0.65 eV"}, "hole barrier": {"bar": "missed, with an error in a change of substrate of 0.80 eV, against a bar of 0.40 and 1.71 for predicting no change", "least_change_taken_as_resolved": "0.8 eV"}}, "failed": {"a barrier's change between two metals on one substrate": "an error of 0.44 eV, against a bar of 0.40 and 0.38 for predicting no change", "work of separation": "an error in a change of 1.04 J/m², against a bar of 0.45 and 0.54 for predicting no change"}}, "known_limit": "Against measurements of liquid metals on crystals with a gap, this method's works of separation did worse than predicting no change. They are those of ideal, clean faces, and can be many times the measured ones, above all on diamond, SiC and nitrides. Where our DFT code holds a lanthanide's 4f shell in the core, it uses pslibrary's PAW files with an added f projector. That projector was set by agreement with VASP, so a repeat in VASP isn't wholly independent.", "warnings": ["The 4f electrons of Dy are held in the core, as for a trivalent atom, by pslibrary's PAW files with an added f projector that was set by agreement with VASP.", "Nothing tests how far the two crystals would react in time, or whether this interface could be grown. Other faces, endings or oxygen contents can give very different values."], "substrate": {"formula": "KDyS2", "space_group": "R-3m", "lattice_lengths_A": [4.018, 4.018, 21.822], "face": "(10-14)", "cells_in_the_ending": 1, "outer_planes_before_relaxing": "KDyS, S at 0.4 Å, KDyS at 3.1 Å", "on_the_relaxed_bare_face": "each element's outermost atom lies at a depth of 0.0 Å for K, 0.0 Å for S and 0.4 Å for Dy", "hse06_gap_eV": 3.16, "r2scan_rvv10_gap_without_spin_orbit_coupling_eV": 2.63, "spin_orbit_coupling_included": true, "bare_ionisation_energy_eV": 5.37, "bare_electron_affinity_eV": 2.21}, "film": {"formula": "NbB", "space_group": "Cmcm", "lattice_lengths_A": [3.292, 8.725, 3.164], "face": "(010)", "cells_in_the_ending": 1, "outer_planes_before_relaxing": "Nb, B at 0.8 Å, B at 1.8 Å, Nb at 2.5 Å", "on_the_relaxed_bare_face": "each element's outermost atom lies at a depth of 0.0 Å for Nb and 0.7 Å for B", "note": "The lattice lengths are the unstrained crystal's, and the bare levels the strained film's.", "bare_work_function_eV": 3.99}, "fit": "13 cells of NbB(010) on 4 of KDyS₂(10-14), with [302] along [4-40-1], in 138.7 Å² and 268 atoms; the film is strained by +3.1% and −0.7% in the plane and −0.4% along its normal", "values": {"electron_barrier_eV": 0.46, "hole_barrier_eV": 2.7, "work_of_separation_J_per_m2": 1.41, "shortest_distance_across_A": 2.51, "interface_dipole_eV": 1.31}, "standard_errors": {}, "definitions": {"electron_barrier_eV": "The substrate's conduction edge less the Fermi level.", "hole_barrier_eV": "The Fermi level less the substrate's valence edge.", "work_of_separation_J_per_m2": "The energy to part the interface into two relaxed slabs, with the film still strained.", "shortest_distance_across_A": "The shortest distance between an atom of the substrate and one of the film.", "interface_dipole_eV": "How far joining raises the film's levels against the substrate's, from where a common vacuum level puts them."}, "search": ["the learned potential PET-MAD, with D3's dispersion, relaxed 32 placings, and has a work of separation of 1.47 J/m² for this one", "KDyS₂ ends, before relaxing and in one cell of its face, in KDyS, S at 0.4 Å, KDyS at 3.1 Å", "NbB ends, before relaxing and in one cell of its face, in Nb, B at 0.8 Å, B at 1.8 Å, Nb at 2.5 Å", "the potential has no spin, and was given Y in place of Dy"], "other_endings": [], "bonding": "shortest distance across 2.51 Å (Nb–S, the film's atom first); contacts within 1.17 times their covalent radii and 0.7 Å of both atoms' shortest: Nb–S 9.4 per nm² at 2.51–3.01 Å, Nb–K 2.9 per nm² at 2.95–3.28 Å, Nb–Dy 5.8 per nm² at 3.03–3.23 Å, B–Dy 0.7 per nm² at 3.21 Å", "structure": {"cell_A": [[8.037, 8.628, 0.0], [-8.037, 8.628, 0.0], [0.0, 0.0, 44.8]], "symbols": "S K Dy S S K Dy S S K Dy S S K Dy S S K Dy S S K Dy S S K Dy S S K Dy S S K Dy S S K Dy S S K Dy S S K Dy S S K Dy S S K Dy S S K Dy S S K Dy S S K Dy S S K Dy S S K Dy S S K Dy S S K Dy S S K Dy S S K Dy S S K Dy S S K Dy S S K Dy S S K Dy S S K Dy S Nb B B Nb Nb B B Nb Nb B B Nb Nb B B Nb Nb B B Nb Nb B B Nb Nb B B Nb Nb B B Nb Nb B B Nb Nb B B Nb Nb B B Nb Nb B B Nb Nb B B Nb Nb B B Nb Nb B B Nb Nb B B Nb Nb B B Nb Nb B B Nb Nb B B Nb Nb B B Nb Nb B B Nb Nb B B Nb Nb B B Nb Nb B B Nb Nb B B Nb Nb B B Nb Nb B B Nb Nb B B Nb Nb B B Nb Nb B B Nb Nb B B Nb Nb B B Nb Nb B B Nb Nb B B Nb Nb B B Nb Nb B B Nb Nb B B Nb Nb B B Nb Nb B B Nb", "substrate_atoms": 112, "positions_from_the_learned_potential_A": [[6.03, 8.45, 6.7], [4.02, 5.97, 6.7], [-4.02, 10.19, 7.08], [-2.01, 12.11, 7.05], [-4.02, 10.31, 9.73], [6.03, 7.85, 9.8], [-2.01, 12.23, 9.8], [4.02, 5.45, 9.98], [-2.01, 12.21, 12.58], [-4.02, 9.77, 12.76], [4.02, 5.46, 12.76], [6.03, 7.33, 12.94], [4.02, 5.45, 15.51], [-2.01, 11.64, 15.69], [6.03, 7.33, 15.69], [-4.02, 9.2, 15.87], [6.03, 7.33, 18.44], [4.02, 4.88, 18.63], [-4.02, 9.2, 18.63], [-2.01, 11.07, 18.81], [-4.09, 9.19, 21.36], [6.04, 6.68, 21.59], [-1.99, 10.98, 21.54], [-4.01, 12.86, 21.77], [-1.87, 10.69, 24.28], [-4.18, 8.72, 24.29], [-3.84, 12.56, 24.49], [-2.06, 14.55, 24.88], [2.01, 8.45, 6.7], [0.01, 5.97, 6.7], [-0.0, 1.56, 7.08], [2.01, 3.48, 7.05], [0.0, 1.69, 9.73], [2.01, 7.85, 9.8], [2.01, 3.6, 9.8], [-0.0, 5.45, 9.98], [2.01, 3.58, 12.58], [0.0, 1.14, 12.76], [0.0, 5.46, 12.76], [2.01, 7.33, 12.94], [0.0, 5.45, 15.51], [2.01, 3.01, 15.69], [2.01, 7.33, 15.69], [0.0, 0.57, 15.87], [2.01, 7.33, 18.44], [0.0, 4.88, 18.63], [0.0, 0.57, 18.63], [2.01, 2.44, 18.81], [-0.03, 0.59, 21.42], [2.08, 6.7, 21.56], [1.98, 2.46, 21.53], [-0.0, 4.35, 21.73], [1.81, 2.55, 24.74], [-0.02, 0.03, 24.32], [-0.19, 4.7, 24.46], [2.21, 6.04, 24.84], [-6.02, 8.45, 6.7], [0.01, 14.6, 6.7], [-0.0, 10.19, 7.08], [2.01, 12.11, 7.05], [0.0, 10.31, 9.73], [-6.03, 7.85, 9.8], [2.01, 12.23, 9.8], [-0.0, 14.08, 9.98], [2.01, 12.21, 12.58], [0.0, 9.77, 12.76], [-0.0, 14.08, 12.76], [-6.03, 7.33, 12.94], [-0.0, 14.08, 15.51], [2.01, 11.64, 15.69], [-6.03, 7.33, 15.69], [-0.0, 9.2, 15.87], [-6.03, 7.33, 18.44], [-0.0, 13.51, 18.63], [-0.0, 9.2, 18.63], [2.01, 11.07, 18.81], [0.05, 9.15, 21.35], [-6.06, 6.73, 21.56], [2.01, 11.04, 21.54], [0.01, 12.89, 21.74], [2.06, 11.01, 24.67], [0.12, 8.45, 24.25], [-0.03, 12.67, 24.48], [1.92, 14.77, 24.85], [-2.01, 8.45, 6.7], [-4.01, 5.97, 6.7], [4.02, 10.19, 7.08], [-2.01, 3.48, 7.05], [4.02, 10.31, 9.73], [-2.01, 7.85, 9.8], [-2.01, 3.6, 9.8], [-4.02, 5.45, 9.98], [-2.01, 3.58, 12.58], [4.02, 9.77, 12.76], [-4.02, 5.46, 12.76], [-2.01, 7.33, 12.94], [-4.02, 5.45, 15.51], [-2.01, 3.01, 15.69], [-2.01, 7.33, 15.69], [4.02, 9.2, 15.87], [-2.01, 7.33, 18.44], [-4.02, 4.88, 18.63], [4.02, 9.2, 18.63], [-2.01, 2.44, 18.81], [4.05, 9.2, 21.42], [-2.04, 6.77, 21.41], [-2.02, 2.49, 21.56], [3.98, 12.92, 21.71], [-2.0, 2.69, 24.69], [4.04, 8.53, 24.3], [-4.02, 4.57, 24.44], [-2.19, 6.53, 24.36], [-6.97, 7.94, 38.1], [-0.79, 15.24, 37.39], [0.76, 14.91, 36.41], [7.56, 8.27, 35.66], [0.76, 14.91, 33.84], [-1.09, 13.58, 33.1], [-6.97, 7.94, 32.07], [-0.79, 15.24, 31.36], [-6.95, 7.92, 29.54], [-0.8, 15.22, 28.87], [0.72, 14.87, 27.85], [-1.21, 13.65, 27.11], [0.45, 13.25, 38.1], [-1.41, 11.92, 37.39], [0.14, 11.59, 36.41], [-1.09, 13.58, 35.66], [0.14, 11.59, 33.84], [-1.71, 10.26, 33.1], [0.45, 13.25, 32.07], [-1.41, 11.92, 31.32], [0.45, 13.22, 29.51], [-1.44, 11.91, 28.71], [0.1, 11.63, 27.72], [-1.77, 10.37, 26.89], [-1.41, 3.29, 38.1], [4.78, 10.59, 37.39], [6.32, 10.26, 36.41], [-2.95, 3.62, 35.66], [6.32, 10.27, 33.84], [4.47, 8.94, 33.1], [-1.4, 3.29, 32.07], [4.78, 10.6, 31.35], [-1.38, 3.32, 29.52], [4.8, 10.62, 28.84], [6.37, 10.24, 27.87], [4.52, 8.97, 27.23], [6.01, 8.6, 38.1], [4.16, 7.27, 37.39], [5.7, 6.94, 36.41], [4.47, 8.93, 35.66], [5.71, 6.95, 33.84], [3.85, 5.62, 33.1], [6.02, 8.6, 32.07], [4.15, 7.28, 31.35], [6.01, 8.61, 29.58], [4.14, 7.27, 28.82], [5.66, 6.96, 27.9], [3.82, 5.72, 26.95], [-2.64, 13.91, 38.1], [3.54, 3.96, 37.39], [-2.95, 12.25, 36.41], [3.85, 5.62, 35.66], [-2.95, 12.26, 33.84], [-4.8, 10.93, 33.1], [-2.64, 13.91, 32.07], [3.54, 3.95, 31.33], [-2.66, 13.88, 29.53], [3.53, 3.97, 28.72], [-3.02, 12.26, 27.72], [-4.94, 10.95, 27.01], [-3.26, 10.59, 38.1], [-5.12, 9.26, 37.39], [-3.57, 8.94, 36.41], [-4.8, 10.93, 35.66], [-3.57, 8.94, 33.84], [-5.42, 7.61, 33.1], [-3.26, 10.6, 32.07], [-5.1, 9.26, 31.32], [-3.27, 10.57, 29.46], [-5.11, 9.23, 28.7], [-3.59, 8.91, 27.66], [-5.5, 7.46, 27.02], [-3.88, 7.28, 38.1], [2.3, 14.57, 37.39], [-4.19, 5.62, 36.41], [-5.42, 7.61, 35.66], [-4.19, 5.62, 33.84], [2.0, 12.92, 33.1], [-3.88, 7.28, 32.07], [2.31, 14.58, 31.34], [-3.86, 7.27, 29.45], [2.31, 14.55, 28.77], [-4.14, 5.58, 27.73], [2.0, 12.94, 26.94], [3.54, 12.59, 38.1], [1.69, 11.26, 37.39], [3.23, 10.93, 36.41], [2.0, 12.92, 35.66], [3.23, 10.93, 33.84], [1.38, 9.6, 33.1], [3.54, 12.59, 32.07], [1.68, 11.26, 31.34], [3.55, 12.61, 29.5], [1.68, 11.29, 28.74], [3.26, 10.97, 27.82], [1.45, 9.74, 27.0], [2.92, 9.27, 38.1], [1.07, 7.94, 37.39], [2.61, 7.61, 36.41], [1.38, 9.6, 35.66], [2.61, 7.61, 33.84], [0.76, 6.28, 33.1], [2.92, 9.27, 32.07], [1.06, 7.95, 31.32], [2.91, 9.29, 29.53], [1.07, 7.98, 28.7], [2.63, 7.68, 27.79], [0.89, 6.26, 27.02], [2.3, 5.95, 38.1], [0.45, 4.62, 37.39], [2.0, 4.29, 36.41], [0.76, 6.28, 35.66], [2.0, 4.29, 33.84], [0.14, 2.96, 33.1], [2.31, 5.95, 32.07], [0.46, 4.63, 31.33], [2.29, 5.96, 29.52], [0.46, 4.6, 28.72], [1.99, 4.29, 27.81], [0.19, 2.87, 26.93], [1.69, 2.63, 38.1], [-0.17, 1.3, 37.39], [-6.66, 9.6, 36.41], [0.14, 2.96, 35.66], [-6.66, 9.6, 33.84], [7.56, 8.27, 33.1], [1.69, 2.63, 32.07], [-0.16, 1.3, 31.35], [1.7, 2.62, 29.51], [-0.15, 1.31, 28.8], [-6.68, 9.52, 27.78], [7.49, 8.22, 27.22], [-0.17, 9.93, 38.1], [-2.02, 8.6, 37.39], [-0.48, 8.27, 36.41], [-1.71, 10.26, 35.66], [-0.48, 8.27, 33.84], [-2.33, 6.95, 33.1], [-0.17, 9.93, 32.07], [-2.02, 8.61, 31.31], [-0.18, 9.94, 29.44], [-2.02, 8.61, 28.61], [-0.46, 8.3, 27.66], [-2.27, 6.85, 26.9], [-0.79, 6.61, 38.1], [-2.64, 5.28, 37.39], [-1.1, 4.95, 36.41], [-2.33, 6.94, 35.66], [-1.09, 4.96, 33.84], [-2.95, 3.63, 33.1], [-0.78, 6.61, 32.07], [-2.63, 5.29, 31.32], [-0.78, 6.63, 29.46], [-2.61, 5.29, 28.7], [-1.03, 4.94, 27.72], [-2.83, 3.54, 27.08]], "relaxed_positions_A": [[6.03, 8.45, 6.7], [4.02, 5.97, 6.7], [-4.02, 10.19, 7.08], [-2.01, 12.11, 7.05], [-4.02, 10.31, 9.73], [6.03, 7.85, 9.8], [-2.01, 12.23, 9.8], [4.02, 5.45, 9.98], [-2.01, 12.21, 12.58], [-4.02, 9.77, 12.76], [4.02, 5.46, 12.76], [6.03, 7.33, 12.94], [4.02, 5.45, 15.51], [-2.01, 11.64, 15.69], [6.03, 7.33, 15.69], [-4.02, 9.2, 15.87], [6.03, 7.33, 18.44], [4.02, 4.88, 18.63], [-4.02, 9.2, 18.63], [-2.01, 11.07, 18.81], [-4.09, 9.19, 21.33], [6.04, 6.66, 21.61], [-1.99, 10.99, 21.56], [-4.0, 12.86, 21.79], [-1.87, 10.63, 24.24], [-4.22, 8.73, 24.26], [-3.75, 12.53, 24.54], [-2.03, 14.59, 24.87], [2.01, 8.45, 6.7], [0.01, 5.97, 6.7], [0.0, 1.56, 7.08], [2.01, 3.48, 7.05], [0.0, 1.69, 9.73], [2.01, 7.85, 9.8], [2.01, 3.6, 9.8], [-0.0, 5.45, 9.98], [2.01, 3.58, 12.58], [0.0, 1.14, 12.76], [0.0, 5.46, 12.76], [2.01, 7.33, 12.94], [0.0, 5.45, 15.51], [2.01, 3.01, 15.69], [2.01, 7.33, 15.69], [0.0, 0.57, 15.87], [2.01, 7.33, 18.44], [0.0, 4.88, 18.63], [0.0, 0.57, 18.63], [2.01, 2.44, 18.81], [-0.02, 0.6, 21.38], [2.08, 6.68, 21.56], [1.99, 2.49, 21.56], [-0.01, 4.35, 21.74], [1.84, 2.55, 24.66], [-0.03, 0.06, 24.27], [-0.23, 4.7, 24.49], [2.18, 6.04, 24.81], [-6.02, 8.45, 6.7], [0.01, 14.6, 6.7], [0.0, 10.19, 7.08], [2.01, 12.11, 7.05], [0.0, 10.31, 9.73], [-6.03, 7.85, 9.8], [2.01, 12.23, 9.8], [-0.0, 14.08, 9.98], [2.01, 12.21, 12.58], [0.0, 9.77, 12.76], [0.0, 14.08, 12.76], [-6.03, 7.33, 12.94], [0.0, 14.08, 15.51], [2.01, 11.64, 15.69], [-6.03, 7.33, 15.69], [0.0, 9.2, 15.87], [-6.03, 7.33, 18.44], [0.0, 13.51, 18.63], [0.0, 9.2, 18.63], [2.01, 11.07, 18.81], [0.07, 9.14, 21.32], [-6.07, 6.72, 21.57], [2.01, 11.06, 21.56], [0.0, 12.88, 21.73], [2.11, 11.04, 24.61], [0.17, 8.47, 24.22], [-0.04, 12.6, 24.47], [1.88, 14.77, 24.81], [-2.01, 8.45, 6.7], [-4.01, 5.97, 6.7], [4.02, 10.19, 7.08], [-2.01, 3.48, 7.05], [4.02, 10.31, 9.73], [-2.01, 7.85, 9.8], [-2.01, 3.6, 9.8], [-4.02, 5.45, 9.98], [-2.01, 3.58, 12.58], [4.02, 9.77, 12.76], [-4.02, 5.46, 12.76], [-2.01, 7.33, 12.94], [-4.02, 5.45, 15.51], [-2.01, 3.01, 15.69], [-2.01, 7.33, 15.69], [4.02, 9.2, 15.87], [-2.01, 7.33, 18.44], [-4.02, 4.88, 18.63], [4.02, 9.2, 18.63], [-2.01, 2.44, 18.81], [4.05, 9.2, 21.39], [-2.04, 6.77, 21.4], [-2.02, 2.5, 21.59], [3.98, 12.93, 21.67], [-2.06, 2.66, 24.6], [4.05, 8.53, 24.27], [-4.02, 4.62, 24.39], [-2.2, 6.57, 24.35], [-6.96, 7.93, 38.1], [-0.78, 15.23, 37.38], [0.77, 14.9, 36.4], [7.57, 8.27, 35.66], [0.77, 14.91, 33.84], [-1.09, 13.58, 33.1], [-6.96, 7.94, 32.07], [-0.78, 15.22, 31.36], [-6.96, 7.92, 29.52], [-0.8, 15.23, 28.83], [0.73, 14.87, 27.85], [-1.17, 13.66, 27.07], [0.46, 13.24, 38.1], [-1.4, 11.91, 37.38], [0.15, 11.58, 36.4], [-1.09, 13.57, 35.66], [0.15, 11.59, 33.84], [-1.71, 10.26, 33.1], [0.46, 13.24, 32.07], [-1.4, 11.91, 31.32], [0.46, 13.21, 29.49], [-1.42, 11.91, 28.67], [0.11, 11.64, 27.68], [-1.77, 10.38, 26.83], [-1.4, 3.29, 38.1], [4.78, 10.59, 37.38], [6.33, 10.26, 36.4], [-2.94, 3.62, 35.66], [6.33, 10.26, 33.84], [4.48, 8.93, 33.1], [-1.4, 3.29, 32.07], [4.79, 10.6, 31.35], [-1.37, 3.3, 29.49], [4.81, 10.6, 28.79], [6.38, 10.22, 27.86], [4.52, 8.98, 27.15], [6.02, 8.6, 38.1], [4.17, 7.27, 37.38], [5.71, 6.94, 36.4], [4.48, 8.93, 35.66], [5.71, 6.94, 33.84], [3.86, 5.61, 33.1], [6.02, 8.6, 32.07], [4.16, 7.27, 31.35], [6.02, 8.61, 29.57], [4.15, 7.29, 28.79], [5.68, 6.99, 27.89], [3.82, 5.76, 26.92], [-2.63, 13.91, 38.1], [3.55, 3.95, 37.38], [-2.94, 12.25, 36.4], [3.86, 5.61, 35.66], [-2.94, 12.25, 33.84], [-4.8, 10.92, 33.1], [-2.63, 13.91, 32.07], [3.54, 3.95, 31.33], [-2.66, 13.89, 29.49], [3.54, 3.98, 28.68], [-3.02, 12.27, 27.66], [-4.95, 10.94, 26.99], [-3.25, 10.59, 38.1], [-5.11, 9.26, 37.38], [-3.56, 8.93, 36.4], [-4.8, 10.92, 35.66], [-3.56, 8.93, 33.84], [-5.41, 7.6, 33.1], [-3.25, 10.59, 32.07], [-5.09, 9.26, 31.32], [-3.27, 10.58, 29.42], [-5.11, 9.22, 28.68], [-3.59, 8.89, 27.64], [-5.51, 7.46, 26.99], [-3.87, 7.27, 38.1], [2.31, 14.57, 37.38], [-4.18, 5.61, 36.4], [-5.41, 7.6, 35.66], [-4.18, 5.61, 33.84], [2.0, 12.91, 33.1], [-3.87, 7.27, 32.07], [2.32, 14.57, 31.33], [-3.84, 7.25, 29.43], [2.32, 14.55, 28.74], [-4.12, 5.57, 27.7], [2.02, 12.95, 26.91], [3.55, 12.58, 38.1], [1.69, 11.25, 37.38], [3.24, 10.92, 36.4], [2.0, 12.91, 35.66], [3.24, 10.92, 33.84], [1.39, 9.6, 33.1], [3.55, 12.58, 32.07], [1.69, 11.25, 31.33], [3.56, 12.6, 29.47], [1.69, 11.28, 28.7], [3.27, 10.97, 27.8], [1.45, 9.73, 26.96], [2.93, 9.26, 38.1], [1.07, 7.93, 37.38], [2.62, 7.6, 36.4], [1.39, 9.59, 35.66], [2.62, 7.61, 33.84], [0.77, 6.28, 33.1], [2.93, 9.26, 32.07], [1.07, 7.94, 31.33], [2.93, 9.29, 29.51], [1.08, 7.99, 28.68], [2.64, 7.7, 27.79], [0.89, 6.26, 27.01], [2.31, 5.94, 38.1], [0.46, 4.61, 37.38], [2.0, 4.28, 36.4], [0.77, 6.27, 35.66], [2.0, 4.29, 33.84], [0.15, 2.96, 33.1], [2.31, 5.94, 32.07], [0.46, 4.62, 31.33], [2.3, 5.96, 29.49], [0.46, 4.58, 28.68], [2.0, 4.28, 27.79], [0.21, 2.83, 26.9], [1.69, 2.63, 38.1], [-0.16, 1.3, 37.38], [-6.65, 9.59, 36.4], [0.15, 2.96, 35.66], [-6.65, 9.6, 33.84], [7.57, 8.27, 33.1], [1.7, 2.63, 32.07], [-0.15, 1.3, 31.36], [1.71, 2.61, 29.49], [-0.14, 1.28, 28.77], [-6.67, 9.5, 27.79], [7.52, 8.2, 27.15], [-0.16, 9.93, 38.1], [-2.02, 8.6, 37.38], [-0.47, 8.27, 36.4], [-1.71, 10.26, 35.66], [-0.47, 8.27, 33.84], [-2.32, 6.94, 33.1], [-0.16, 9.93, 32.07], [-2.01, 8.6, 31.31], [-0.18, 9.95, 29.43], [-2.01, 8.61, 28.57], [-0.44, 8.3, 27.65], [-2.21, 6.82, 26.84], [-0.78, 6.61, 38.1], [-2.64, 5.28, 37.38], [-1.09, 4.95, 36.4], [-2.32, 6.94, 35.66], [-1.09, 4.95, 33.84], [-2.94, 3.62, 33.1], [-0.78, 6.61, 32.07], [-2.63, 5.28, 31.32], [-0.76, 6.61, 29.44], [-2.6, 5.27, 28.67], [-1.03, 4.92, 27.69], [-2.84, 3.53, 27.01]], "largest_force_eV_per_A": 0.044}, "run_times": ["structure search with the learned potential PET-MAD and D3 (268 atoms): 535 s on 16 vCPUs (AMD EPYC).", "r²SCAN+rVV10 potentials and edges of a bulk crystal in our DFT code (4 atoms): 7 s on 16 vCPUs (AMD EPYC).", "HSE06 band edges of a bulk crystal in our DFT code (4 atoms): 57 s on 16 vCPUs (AMD EPYC).", "r²SCAN+rVV10 relaxation of a slab in our DFT code, 3 runs (112 to 268 atoms): 141 to 1,041 s each on 16 vCPUs (AMD EPYC, Intel Xeon).", "r²SCAN+rVV10 single point of a slab in our DFT code (268 atoms): 744 s on 60 vCPUs (Intel Xeon).", "r²SCAN+rVV10 single point of a slab in our DFT code, 2 runs (112 to 156 atoms): 112 to 281 s each on 16 vCPUs (AMD EPYC)."]}